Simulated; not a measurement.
{"material": "P6₃/mmc Ti₂GaN(10-11) on Fm-3m CaTe(100)", "family": "metals on semiconductors and insulators", "design": {"substrate": "CaTe", "film": "Ti2GaN", "fit": 1}, "method": "One abrupt interface between two stoichiometric slabs in vacuum, at 0 K, with the film strained to the substrate. Indices are on the axes of each space group's standard setting. Each crystal was relaxed beforehand in r²SCAN+rVV10 in VASP. The learned potential PET-MAD ranked its faces and endings, and with D3 chose the arrangement, and but for magnetic metals and some other magnets set the film's thinning and inner displacements and each slab's far face, which DFT holds as they are. r²SCAN+rVV10 in our DFT code (PAW, 480 eV, dipole correction) relaxed up to 6 Å on each side of the interface, and the same atoms of each slab alone, for up to three pairs of endings. The values are those of the pair with the highest work of separation less the cost of its two cuts, which is the potential's less what the bare slabs gain in DFT. Band edges are those of the unstrained bulk crystals in HSE06, plus any spin–orbit shift from r²SCAN in VASP, lined up by the atoms' potentials in each slab's middle, and followed to the interface along any field there.", "check_against_measurements": {"summary": "The barriers were compared with published measurements on 249 pairs, whatever face was measured and with a pair's two barriers related by its measured gap, and were 0.45 eV off for electrons and 0.53 for holes (root mean square), with the largest misses on wide gaps. Their differences between two substrates under one metal beat predicting none, though for electrons only narrowly without the gaps of over 5 eV, but those between two metals on one substrate didn't: they were 0.44 eV off against 0.38, though 70% of those measured at 0.2 eV or more had the right sign. The works were compared with those of 62 pairs, mostly from liquid drops on ceramics or glass and then raised by 28% (the median by which the solid metals' calculated surface energies exceed their liquids' measured surface tensions), and were 0.76 J/m² too high on average, most of all on nitrides, SiC and diamond, and their differences were worse than predicting none (1.04 against 0.54 J/m²). The dipole is unchecked. Where two metals' barriers were calculated to differ by 0.65 eV or more, the measured difference was typically a third of that, so a ranking of metals is the calculation's, and may not hold in real contacts. The 25 electron barriers that were calculated at 0.6 eV or less, with 1.5 eV or more for holes, were 0.5 eV too low on average. About a fifth of the library was added after this comparison: most of its magnets, ordered alloys and semimetals, every crystal of over 24 atoms, and those with Pr, Nd or a noble gas. Eleven electron barriers with those metals, seven of them Cr's, were then 0.77 eV off, or 0.43 without Cr on BN, which was 2.2 eV too low. Three more were stopped unfinished.", "properties": {"electron barrier": {"bar": "missed, with an error in a change of substrate of 0.63 eV, against a bar of 0.40 and 1.31 for predicting no change", "least_change_taken_as_resolved": "0.65 eV"}, "hole barrier": {"bar": "missed, with an error in a change of substrate of 0.80 eV, against a bar of 0.40 and 1.71 for predicting no change", "least_change_taken_as_resolved": "0.8 eV"}}, "failed": {"a barrier's change between two metals on one substrate": "an error of 0.44 eV, against a bar of 0.40 and 0.38 for predicting no change", "work of separation": "an error in a change of 1.04 J/m², against a bar of 0.45 and 0.54 for predicting no change"}}, "known_limit": "Against measurements of liquid metals on crystals with a gap, this method's works of separation did worse than predicting no change. They are those of ideal, clean faces, and can be many times the measured ones, above all on diamond, SiC and nitrides. Our DFT code often warns that a k-mesh, which is shifted off Γ, lacks the crystal's symmetry. For 107 bulk crystals with that warning, the HSE06 gaps were within 0.1 eV of VASP's. Its effect on the slabs is untested.", "warnings": ["Nothing tests how far the two crystals would react in time, or whether this interface could be grown. Other faces, endings or oxygen contents can give very different values."], "substrate": {"formula": "CaTe", "space_group": "Fm-3m", "lattice_lengths_A": [6.36, 6.36, 6.36], "face": "(100)", "cells_in_the_ending": 1, "outer_planes_before_relaxing": "CaTe, CaTe at 3.2 Å", "on_the_relaxed_bare_face": "each element's outermost atom lies at a depth of 0.0 Å for Te and 0.2 Å for Ca", "hse06_gap_eV": 2.02, "r2scan_rvv10_gap_without_spin_orbit_coupling_eV": 1.9, "spin_orbit_coupling_included": true, "bare_ionisation_energy_eV": 4.66, "bare_electron_affinity_eV": 2.64}, "film": {"formula": "Ti2GaN", "space_group": "P6_3/mmc", "lattice_lengths_A": [2.993, 2.993, 13.243], "face": "(10-11)", "cells_in_the_ending": 1, "outer_planes_before_relaxing": "Ga, Ti at 0.4 Å, TiN at 1.0 Å, Ti at 1.3 Å", "on_the_relaxed_bare_face": "each element's outermost atom lies at a depth of 0.0 Å for Ga, 0.4 Å for Ti and 0.8 Å for N", "note": "The lattice lengths are the unstrained crystal's, and the bare levels the strained film's.", "bare_work_function_eV": 3.98}, "fit": "3 cells of Ti₂GaN(10-11) on 6 of CaTe(100), with [1-210] along [011], in 121.3 Å² and 192 atoms; the film is strained by +0.2% and +0.0% in the plane and +0.0% along its normal", "values": {"electron_barrier_eV": 0.44, "hole_barrier_eV": 1.58, "work_of_separation_J_per_m2": 0.9, "shortest_distance_across_A": 2.9, "interface_dipole_eV": 0.9}, "standard_errors": {"work_of_separation_J_per_m2": 0.02, "electron_barrier_eV": 0.27, "hole_barrier_eV": 0.27, "interface_dipole_eV": 0.05, "shortest_distance_across_A": 0.3}, "definitions": {"electron_barrier_eV": "The substrate's conduction edge less the Fermi level.", "hole_barrier_eV": "The Fermi level less the substrate's valence edge.", "work_of_separation_J_per_m2": "The energy to part the interface into two relaxed slabs, with the film still strained.", "shortest_distance_across_A": "The shortest distance between an atom of the substrate and one of the film.", "interface_dipole_eV": "How far joining raises the film's levels against the substrate's, from where a common vacuum level puts them.", "standard_errors": "Rough allowances for tied endings, a field in a slab, charge in r²SCAN's bands or a semimetal's gap on the k-mesh. They aren't statistical, and leave out the method's own error."}, "search": ["the learned potential PET-MAD, with D3's dispersion, relaxed 32 placings of 2 pairs of endings, and has a work of separation of 0.99 J/m² for this one", "CaTe ends, before relaxing and in one cell of its face, in CaTe, CaTe at 3.2 Å", "Ti₂GaN ends, before relaxing and in one cell of its face, in Ga, Ti at 0.4 Å, TiN at 1.0 Å, Ti at 1.3 Å"], "other_endings": ["in the same DFT with Ti₂GaN ending in GaN, Ti at 0.6 Å, TiN at 1.2 Å, Ti at 1.5 Å, which ranks 0.03 J/m² behind: electron barrier 0.99 eV, hole barrier 1.03 eV, dipole +0.80 eV and work of separation 0.87 J/m², with a bare work function of 4.42 eV for Ti₂GaN and N–Ca nearest across (its joined cell's furthest atom, of Ga, moved 0.44 Å)", "another pair of endings ties with the first, in this ranking or in the potential's alone, so its values could have come first"], "bonding": "shortest distance across 2.90 Å (Ti–Te, the film's atom first); contacts within 1.17 times their covalent radii and 0.7 Å of both atoms' shortest: Ti–Te 4.9 per nm² at 2.90–3.15 Å, Ga–Te 0.8 per nm² at 2.93 Å, Ga–Ca 1.6 per nm² at 3.09–3.10 Å, Ti–Ca 6.6 per nm² at 3.34–3.90 Å", "structure": {"cell_A": [[-8.994, 0.0, 0.0], [-4.497, -13.491, 0.0], [0.0, 0.0, 44.8]], "symbols": "Ca Te Ca Te Ca Te Ca Te Ca Te Ca Te Ca Te Ca Te Ca Te Ca Te Ca Te Ca Te Ca Te Ca Te Ca Te Ca Te Ca Te Ca Te Ca Te Ca Te Ca Te Ca Te Ca Te Ca Te Ca Te Ca Te Ca Te Ca Te Ca Te Ca Te Ca Te Ca Te Ca Te Ca Te Ca Te Ca Te N Ga Ti Ti N Ti Ti Ga N Ga Ti Ti N Ti Ti Ga N Ga Ti Ti N Ti Ti Ga N Ga Ti Ti N Ti Ti Ga N Ga Ti Ti N Ti Ti Ga N Ga Ti Ti N Ti Ti Ga N Ga Ti Ti N Ti Ti Ga N Ga Ti Ti N Ti Ti Ga N Ga Ti Ti N Ti Ti Ga N Ga Ti Ti N Ti Ti Ga N Ga Ti Ti N Ti Ti Ga N Ga Ti Ti N Ti Ti Ga N Ga Ti Ti N Ti Ti Ga N Ga Ti Ti N Ti Ti Ga N Ga Ti Ti N Ti Ti Ga", "substrate_atoms": 72, "positions_from_the_learned_potential_A": [[-6.74, -6.75, 7.38], [-8.99, -8.99, 7.21], [-8.99, -8.99, 10.42], [-6.74, -6.74, 10.47], [-6.75, -6.75, 13.62], [-8.99, -8.99, 13.62], [-8.99, -8.99, 16.8], [-6.75, -6.75, 16.8], [-6.75, -6.79, 19.95], [-9.02, -9.02, 20.23], [-8.93, -8.99, 23.6], [-6.75, -6.72, 23.09], [-6.74, -2.25, 7.38], [-8.99, -4.5, 7.21], [-8.99, -4.49, 10.42], [-6.74, -2.25, 10.47], [-6.75, -2.25, 13.62], [-8.99, -4.5, 13.62], [-8.99, -4.5, 16.8], [-6.75, -2.25, 16.8], [-6.74, -2.2, 19.88], [-8.99, -4.53, 19.87], [-8.96, -4.4, 22.89], [-6.75, -2.2, 22.93], [-11.24, -6.75, 7.38], [-4.49, -8.99, 7.21], [-4.49, -8.99, 10.42], [-11.24, -6.74, 10.47], [-2.25, -6.75, 13.62], [-4.5, -8.99, 13.62], [-4.5, -8.99, 16.8], [-2.25, -6.75, 16.8], [-11.24, -6.77, 20.01], [-4.47, -9.02, 20.24], [-4.57, -9.0, 23.62], [-2.25, -6.66, 23.34], [-2.24, -2.25, 7.38], [-4.49, -4.5, 7.21], [-4.49, -4.49, 10.42], [-2.25, -2.25, 10.47], [-2.25, -2.25, 13.62], [-4.5, -4.5, 13.62], [-4.5, -4.5, 16.8], [-2.25, -2.25, 16.8], [-2.25, -2.23, 19.86], [-4.5, -4.53, 19.86], [-4.54, -4.4, 22.89], [-2.25, -2.28, 22.89], [-6.74, -11.24, 7.38], [-4.49, -0.0, 7.21], [-8.99, -13.49, 10.42], [-6.74, -11.24, 10.47], [-6.75, -11.24, 13.62], [-4.5, -0.0, 13.62], [-4.5, -0.0, 16.8], [-6.75, -11.24, 16.8], [-6.75, -11.23, 20.05], [-8.99, -13.44, 20.01], [-4.48, -0.16, 23.22], [-6.76, -11.31, 23.4], [-11.24, -11.24, 7.38], [-8.99, -0.0, 7.21], [-13.48, -13.49, 10.42], [-11.24, -11.24, 10.47], [-11.24, -11.24, 13.62], [0.0, 0.0, 13.62], [0.0, 0.0, 16.8], [-11.24, -11.24, 16.8], [-11.25, -11.24, 19.99], [-4.5, -13.44, 20.02], [-9.02, -0.15, 23.22], [-11.25, -11.34, 23.85], [-5.24, -2.44, 37.59], [-8.23, -12.33, 37.39], [-9.73, -10.09, 37.01], [-3.74, -3.25, 36.81], [-8.24, -8.8, 36.61], [-5.24, -0.92, 36.4], [-9.74, -7.58, 35.9], [-5.24, -5.28, 35.54], [-3.74, -1.85, 35.3], [-9.73, -11.92, 34.99], [-8.24, -9.63, 34.61], [-5.24, -2.8, 34.19], [-9.74, -8.32, 34.0], [-3.74, -0.39, 33.82], [-8.24, -7.04, 33.37], [-3.74, -4.77, 33.02], [-5.24, -1.34, 32.74], [-8.24, -11.42, 32.55], [-9.74, -9.14, 32.1], [-3.74, -2.31, 31.67], [-8.24, -7.84, 31.47], [-9.74, -13.36, 31.27], [-3.75, -6.53, 30.86], [-5.24, -4.25, 30.39], [-3.75, -0.82, 30.2], [-9.76, -10.91, 29.91], [-8.24, -8.65, 29.59], [-5.24, -1.78, 29.11], [-9.73, -7.36, 28.98], [-8.24, -12.86, 28.69], [-5.25, -6.04, 28.31], [-3.7, -3.79, 27.99], [-5.26, -0.33, 27.62], [-8.22, -10.38, 27.31], [-9.74, -8.14, 27.12], [-3.74, -1.25, 26.6], [-5.22, -6.95, 26.35], [-9.77, -12.3, 26.22], [-3.7, -5.72, 25.88], [-5.16, -3.42, 25.72], [-2.24, -2.44, 37.59], [-5.24, -12.33, 37.39], [-6.74, -10.09, 37.01], [-9.74, -3.25, 36.81], [-5.24, -8.8, 36.61], [-2.24, -0.92, 36.4], [-6.74, -7.58, 35.9], [-2.24, -5.28, 35.54], [-0.75, -1.85, 35.3], [-6.74, -11.92, 34.99], [-5.24, -9.63, 34.61], [-2.24, -2.8, 34.19], [-6.74, -8.32, 34.0], [-0.75, -0.39, 33.82], [-5.24, -7.04, 33.37], [-9.74, -4.77, 33.02], [-2.25, -1.34, 32.74], [-5.24, -11.42, 32.55], [-6.74, -9.14, 32.1], [-9.74, -2.31, 31.67], [-5.24, -7.84, 31.47], [-6.74, -13.36, 31.27], [-9.73, -6.53, 30.86], [-2.24, -4.25, 30.43], [-0.74, -0.82, 30.2], [-6.74, -10.91, 29.92], [-5.25, -8.65, 29.59], [-2.24, -1.77, 29.13], [-6.74, -7.36, 28.95], [-5.24, -12.86, 28.68], [-2.25, -6.06, 28.38], [-9.78, -3.79, 28.0], [-2.24, -0.3, 27.62], [-5.26, -10.38, 27.31], [-6.74, -8.11, 27.05], [-0.74, -1.25, 26.6], [-11.24, -6.95, 26.5], [-6.74, -12.34, 26.12], [-9.79, -5.72, 25.88], [-2.24, -3.37, 25.6], [-8.24, -2.44, 37.59], [-11.23, -12.33, 37.39], [-3.74, -10.09, 37.01], [-6.74, -3.25, 36.81], [-11.24, -8.8, 36.61], [-8.24, -0.92, 36.4], [-3.74, -7.58, 35.9], [-8.23, -5.28, 35.54], [-6.74, -1.85, 35.3], [-12.73, -11.92, 34.99], [-11.24, -9.63, 34.61], [-8.24, -2.8, 34.19], [-3.74, -8.32, 34.0], [-6.74, -0.39, 33.82], [-11.24, -7.04, 33.37], [-6.74, -4.77, 33.02], [-8.24, -1.34, 32.74], [-11.24, -11.42, 32.55], [-3.74, -9.14, 32.1], [-6.74, -2.31, 31.67], [-11.24, -7.84, 31.47], [-12.74, -13.36, 31.27], [-6.74, -6.53, 30.85], [-8.24, -4.25, 30.39], [-6.74, -0.84, 30.2], [-3.72, -10.91, 29.92], [-11.24, -8.64, 29.62], [-8.24, -1.78, 29.11], [-3.75, -7.36, 28.98], [-11.24, -12.89, 28.69], [-8.23, -6.04, 28.31], [-6.74, -3.77, 27.92], [-8.23, -0.33, 27.62], [-11.23, -10.38, 27.47], [-3.74, -8.14, 27.12], [-6.74, -1.28, 26.49], [-8.26, -6.95, 26.35], [-12.7, -12.3, 26.23], [-6.74, -5.71, 25.79], [-8.32, -3.43, 25.73]], "relaxed_positions_A": [[-6.74, -6.75, 7.38], [-8.99, -8.99, 7.21], [-8.99, -8.99, 10.42], [-6.74, -6.74, 10.47], [-6.75, -6.75, 13.62], [-8.99, -8.99, 13.62], [-8.99, -8.99, 16.8], [-6.75, -6.75, 16.8], [-6.75, -6.81, 19.97], [-9.02, -9.06, 20.15], [-8.98, -9.04, 23.42], [-6.75, -6.82, 23.11], [-6.74, -2.25, 7.38], [-8.99, -4.5, 7.21], [-8.99, -4.49, 10.42], [-6.74, -2.25, 10.47], [-6.75, -2.25, 13.62], [-8.99, -4.5, 13.62], [-8.99, -4.5, 16.8], [-6.75, -2.25, 16.8], [-6.75, -2.25, 19.89], [-8.99, -4.57, 19.85], [-8.97, -4.49, 22.89], [-6.75, -2.31, 22.92], [-11.24, -6.75, 7.38], [-4.49, -8.99, 7.21], [-4.49, -8.99, 10.42], [-11.24, -6.74, 10.47], [-2.25, -6.75, 13.62], [-4.5, -8.99, 13.62], [-4.5, -8.99, 16.8], [-2.25, -6.75, 16.8], [-11.24, -6.79, 20.01], [-4.47, -9.06, 20.15], [-4.52, -9.04, 23.43], [-2.25, -6.72, 23.32], [-2.24, -2.25, 7.38], [-4.49, -4.5, 7.21], [-4.49, -4.49, 10.42], [-2.25, -2.25, 10.47], [-2.25, -2.25, 13.62], [-4.5, -4.5, 13.62], [-4.5, -4.5, 16.8], [-2.25, -2.25, 16.8], [-2.25, -2.27, 19.84], [-4.5, -4.57, 19.85], [-4.53, -4.49, 22.89], [-2.25, -2.36, 22.84], [-6.74, -11.24, 7.38], [-4.49, -0.0, 7.21], [-8.99, -13.49, 10.42], [-6.74, -11.24, 10.47], [-6.75, -11.24, 13.62], [-4.5, 0.0, 13.62], [-4.5, 0.0, 16.8], [-6.75, -11.24, 16.8], [-6.75, -11.29, 20.07], [-9.0, -13.49, 20.01], [-4.47, -0.26, 23.28], [-6.75, -11.36, 23.39], [-11.24, -11.24, 7.38], [-8.99, -0.0, 7.21], [-13.48, -13.49, 10.42], [-11.24, -11.24, 10.47], [-11.24, -11.24, 13.62], [0.0, 0.0, 13.62], [0.0, 0.0, 16.8], [-11.24, -11.24, 16.8], [-11.24, -11.3, 20.02], [-4.5, -13.49, 20.01], [-9.02, -0.26, 23.28], [-11.24, -11.41, 23.74], [-5.24, -2.39, 37.62], [-8.23, -12.27, 37.42], [-9.73, -10.04, 37.03], [-3.74, -3.2, 36.83], [-8.24, -8.75, 36.64], [-5.24, -0.86, 36.43], [-9.74, -7.53, 35.93], [-5.24, -5.23, 35.57], [-3.74, -1.8, 35.33], [-9.73, -11.87, 35.02], [-8.24, -9.58, 34.64], [-5.24, -2.75, 34.22], [-9.74, -8.27, 34.02], [-3.74, -0.33, 33.85], [-8.24, -6.98, 33.39], [-3.74, -4.71, 33.05], [-5.24, -1.29, 32.77], [-8.24, -11.37, 32.58], [-9.74, -9.09, 32.13], [-3.74, -2.26, 31.7], [-8.24, -7.78, 31.5], [-9.74, -13.31, 31.3], [-3.75, -6.48, 30.88], [-5.24, -4.2, 30.44], [-3.75, -0.78, 30.23], [-9.74, -10.88, 29.99], [-8.24, -8.6, 29.61], [-5.24, -1.75, 29.14], [-9.73, -7.3, 28.99], [-8.24, -12.82, 28.72], [-5.25, -5.99, 28.33], [-3.71, -3.73, 28.03], [-5.25, -0.28, 27.65], [-8.23, -10.37, 27.45], [-9.73, -8.1, 27.13], [-3.75, -1.21, 26.64], [-5.22, -6.91, 26.35], [-9.78, -12.26, 26.24], [-3.69, -5.66, 25.9], [-5.19, -3.36, 25.69], [-2.24, -2.39, 37.62], [-5.24, -12.27, 37.42], [-6.74, -10.04, 37.03], [-9.74, -3.2, 36.83], [-5.24, -8.75, 36.64], [-2.24, -0.86, 36.43], [-6.74, -7.53, 35.93], [-2.24, -5.23, 35.57], [-0.75, -1.8, 35.33], [-6.74, -11.87, 35.02], [-5.24, -9.58, 34.64], [-2.24, -2.75, 34.22], [-6.74, -8.27, 34.02], [-0.75, -0.33, 33.85], [-5.24, -6.98, 33.39], [-9.74, -4.71, 33.05], [-2.25, -1.29, 32.77], [-5.24, -11.37, 32.58], [-6.74, -9.09, 32.13], [-9.74, -2.26, 31.7], [-5.24, -7.78, 31.5], [-6.74, -13.31, 31.3], [-9.73, -6.48, 30.88], [-2.24, -4.2, 30.48], [-0.74, -0.77, 30.23], [-6.74, -10.88, 30.0], [-5.25, -8.6, 29.61], [-2.25, -1.74, 29.16], [-6.74, -7.31, 28.96], [-5.24, -12.82, 28.72], [-2.24, -6.01, 28.38], [-9.77, -3.73, 28.03], [-2.25, -0.26, 27.65], [-5.26, -10.37, 27.45], [-6.74, -8.08, 27.06], [-0.75, -1.21, 26.64], [-11.24, -6.93, 26.47], [-6.74, -12.29, 26.14], [-9.79, -5.66, 25.9], [-2.25, -3.31, 25.61], [-8.24, -2.39, 37.62], [-11.23, -12.27, 37.42], [-3.74, -10.04, 37.03], [-6.74, -3.2, 36.83], [-11.24, -8.75, 36.64], [-8.24, -0.86, 36.43], [-3.74, -7.53, 35.93], [-8.23, -5.23, 35.57], [-6.74, -1.8, 35.33], [-12.73, -11.87, 35.02], [-11.24, -9.58, 34.64], [-8.24, -2.75, 34.22], [-3.74, -8.27, 34.02], [-6.74, -0.33, 33.85], [-11.24, -6.98, 33.39], [-6.74, -4.71, 33.05], [-8.24, -1.29, 32.77], [-11.23, -11.37, 32.58], [-3.74, -9.09, 32.13], [-6.74, -2.26, 31.7], [-11.24, -7.78, 31.5], [-12.74, -13.31, 31.3], [-6.74, -6.49, 30.87], [-8.23, -4.2, 30.44], [-6.74, -0.79, 30.23], [-3.73, -10.88, 29.99], [-11.24, -8.6, 29.64], [-8.24, -1.75, 29.14], [-3.75, -7.3, 28.99], [-11.24, -12.84, 28.73], [-8.23, -5.99, 28.33], [-6.74, -3.72, 27.94], [-8.23, -0.28, 27.65], [-11.24, -10.36, 27.57], [-3.75, -8.1, 27.13], [-6.74, -1.23, 26.57], [-8.26, -6.91, 26.35], [-12.7, -12.26, 26.24], [-6.74, -5.66, 25.8], [-8.3, -3.36, 25.7]], "largest_force_eV_per_A": 0.04}, "run_times": ["structure search with the learned potential PET-MAD and D3 (192 atoms): 280 s on 16 vCPUs (AMD EPYC).", "r²SCAN+rVV10 potentials and edges of a bulk crystal in our DFT code (2 atoms): 4 s on 16 vCPUs (AMD EPYC).", "HSE06 band edges of a bulk crystal in our DFT code (2 atoms): 4 s on 16 vCPUs (AMD EPYC).", "r²SCAN+rVV10 relaxation of a slab in our DFT code, 5 runs (72 to 192 atoms): 62 to 1,763 s each on 16 vCPUs (Intel Xeon).", "r²SCAN+rVV10 single point of a slab in our DFT code, 2 runs (192 atoms): 599 to 695 s each on 60 vCPUs (Intel Xeon).", "r²SCAN+rVV10 single point of a slab in our DFT code, 3 runs (72 to 120 atoms): 195 to 471 s each on 16 vCPUs (Intel Xeon)."]}